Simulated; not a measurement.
{"title": "Electromigration barriers: the Al antisite with a vacancy in Al3Ta", "crystal": {"formula": "Al3Ta", "structure": "D022", "space group": "I4/mmm (139)", "r²SCAN conventional cell's edges in Å, and its angles": [3.835, 3.835, 8.504, 90.0, 90.0, 90.0]}, "method": "Plane-wave PAW DFT in our DFT code, in a periodic cell of 108 sites, at the perfect crystal's lattice at 0 K, with no spin–orbit coupling or zero-point energy. The learned potential PET-MAD proposed the starting structures, and gives none of the values. Structures and vibrations are r²SCAN's, without spin, with 0.25 eV of Gaussian smearing and k-points about 0.25 Å⁻¹ apart. Energies are single points on an interpolated mesh that is three times as fine, extrapolated from 0.15 eV of smearing to none, each with a search for lower electronic and magnetic states at 0.39 Å⁻¹. PBEsol and RPBE take those structures, scaled to their own volumes of the crystal. The smooth cutoff's middle is 360 eV in r²SCAN and 360 eV in the others. Each energy is corrected to zero pressure, by r²SCAN's stress and bulk modulus. The vibrations of the saddle of hop 11 and the saddle of hop 14 were run separately.", "lab_check": "This method missed its lab check. The main method differed from the measured values of 12 energies of vacancies' formation and migration by 12% on average; 5 elements' activation energies of self-diffusion by 3% on average; 5 elements' diffusion coefficients at high temperatures by a factor of 6.9 on average (all too low); 7 tracers' activation energies in compounds by 27% on average (5 too high); and 4 tracers' diffusion coefficients in compounds by a factor of 110 on average (all too low). Those are in Al, Co, Cu, Mo, MoSi2, Ni2Si, Ni3Al, NiAl, TiAl and W, and we found no firm value for Ru, Rh or Ir. Only the compounds' tracers were outside our limits. Compounds were taken as exactly stoichiometric, though a slight excess of one element can move their energies by more than these misses.", "our_tests": "In r²SCAN, in five or six crystals of high symmetry, cells of over twice the size moved 24 single defects' formation energies by 2% on average (0.13 eV at most), and 10 vacancies' barriers by 2% (0.08 eV). One of those cells' 9 searches for an interstitial missed its lowest form, by 0.2 eV. Denser k-points moved such energies by under 1% on average, and prefactors by up to threefold. A second search, on another potential, repeated 20 of 20 defects' barriers, and VASP's single points differed on 13 by under 1% on average (0.04 eV at most). A search can still miss a lower form or route. ", "about": "As this defect travels it carries 1 Al atom with it and 2 Ta atoms the other way. A migration barrier is the highest saddle of the lowest route found on which the defect advances without end, over the lowest form that has the same atoms, which needn't lie on that route. How much it carries depends on its number too, so the activation energy adds its formation energy, with atoms taken from or given to the bulk. That is an effective energy at 300 °C, with the chemical potentials that the bulk's single defects set at the exact composition. Rates are from classical harmonic transition-state theory, with the forms in equilibrium with each other, and are poor for barriers under about 0.15 eV. All methods use r²SCAN's vibrations of all the free atoms, in which any mode under 1.0 THz counts as that, but for a saddle's unstable one. Diffusion is that of a walk on the listed hops. A hop with no prefactor of its own takes that of r²SCAN's limiting one, and a form with no vibrations of its own takes the entropy of r²SCAN's lowest. The walk's count of parallel paths can be threefold off. The temperatures stand for a working chip, an accelerated test and the hottest step in making its wiring, at zero pressure. The current's force isn't calculated here. Lengths are in Å, volumes in Å³, charges in e and moments in μB. Bader charges are rough, and are left out where the program found their basins unstable.", "search": {"about": "The potential tried hops of near atoms of either element into an empty site, and of two in a chain where one alone fell back. The defect had to stay within about 5 Å across, with at most three further misplaced atoms or empty sites. It sought no saddle over 7 eV. r²SCAN screened the likely hops by single points, and refined the lowest routes by climbing-image elastic bands.", "on the potential": {"forms": 79, "elastic bands": 270}, "in r²SCAN": {"single points": 55, "relaxations": 20, "elastic bands": 23}}, "effective formation energy of its lowest form, eV": {"r²SCAN": 3.76, "PBEsol": 3.39, "RPBE": 3.19, "spread": "0.57 eV, or 16% of their mean size"}, "binding energy of form 1 against its parts far apart (Ta vacancy and Al on Ta's site), in eV, positive if bound": {"r²SCAN": 0.16, "PBEsol": 0.13, "RPBE": 0.14}, "supercell": [[-11.5058, 0.0, 0.0], [0.0, 11.5058, 0.0], [5.7529, -5.7529, -12.7565]], "perfect crystal, in r²SCAN": {"Al": {"mean Bader charge": 0.44, "mean Bader volume": 12.77}, "Ta": {"mean Bader charge": -1.31, "mean Bader volume": 24.3}}, "forms, with energies over each method's lowest": [{"form": 1, "energy, eV": {"r²SCAN": 0.0, "PBEsol": 0.0, "RPBE": 0.0}, "in r²SCAN": {"parts": [{"part": "Ta vacancy", "neighbours": {"Al": "1 at 2.57, 3 at 2.59, 8 at 2.88"}, "neighbours in the perfect cell": {"Al": "4 at 2.71, 8 at 2.86"}, "neighbours' mean Bader charges": {"Al": 0.23}}, {"part": "Al on Ta's site", "neighbours": {"Al": "3 at 2.72, 1 at 2.74, 2 at 2.85, 2 at 2.86, 4 at 2.90"}, "Bader charge": 0.11, "Bader volume": 15.5}], "the parts' distances from each other, from an antisite's lattice site": [5.04], "structure": {"elements, in order": "Al82Ta25", "positions": [[-3.9354, 7.7703, -4.3047], [-1.8804, 7.6693, -6.3963], [-3.8409, -1.8957, -6.3924], [0.0024, 7.6665, -4.264], [1.9171, 7.6656, -6.36], [0.0118, -1.9053, -6.3943], [-7.5879, 7.7642, -4.2709], [-5.7747, 7.6762, -6.3919], [-7.6978, -1.9062, -6.3811], [-5.7535, 9.5889, -0.0778], [-3.8231, 9.5883, -2.1306], [-5.7551, 0.0181, -2.1186], [-3.9289, -0.0825, -4.271], [-1.9135, 0.0124, -6.3742], [-3.8303, 1.9182, -6.3601], [-1.9156, 9.5889, -0.02], [-0.0009, 9.586, -2.1156], [-1.9235, 0.0077, -2.137], [-0.0044, 0.006, -4.2453], [1.9186, 0.0119, -6.3579], [0.0051, 1.9151, -6.3704], [-9.5897, 9.5815, -0.0097], [-7.6884, 9.5906, -2.1187], [-9.5908, 0.0114, -2.1264], [-7.5879, -0.0826, -4.2364], [-5.7642, 0.0272, -6.3811], [-7.6824, 1.9165, -6.3579], [-1.8956, 5.731, -8.5128], [0.0165, 5.7337, -10.6304], [-1.8707, -3.8333, -10.6198], [-5.7461, 1.9193, -0.0095], [-3.8291, 1.9168, -2.1366], [-5.7506, 3.836, -2.1156], [-3.8313, 3.8328, -4.264], [-1.9062, 3.825, -6.3881], [-3.8341, 5.7156, -6.3965], [1.9218, 5.7401, -8.5058], [3.8283, 5.7378, -10.6251], [1.9175, -3.8324, -10.6409], [-1.925, 1.9155, 0.0061], [0.0011, 1.919, -2.1192], [-1.9219, 3.8349, -2.1277], [-0.0026, 3.8378, -4.2519], [1.9202, 3.8301, -6.3703], [0.0104, 5.7415, -6.3881], [-5.755, 5.75, -8.4803], [-3.8372, 5.706, -10.6199], [-5.793, -3.8383, -10.611], [-9.5869, 1.9165, 0.0303], [-7.682, 1.9201, -2.1263], [-9.5895, 3.834, -2.1191], [-7.6766, 3.8394, -4.2452], [-5.7653, 3.8235, -6.3944], [-7.683, 5.7489, -6.3741], [-1.9146, -1.9157, -8.4802], [0.0126, -1.9037, -10.6246], [-1.9023, 0.0072, -10.6252], [-5.7534, 5.751, -0.02], [-3.8297, 5.7597, -2.148], [-5.753, 7.6583, -2.1307], [1.9184, -1.9052, -8.4849], [3.8292, -1.9049, -10.6183], [1.9171, 0.003, -10.6372], [-1.918, 5.7534, -0.0051], [0.0007, 5.7573, -2.1277], [-1.9244, 7.6649, -2.1481], [-5.7582, -1.912, -8.4224], [-3.8319, -1.8773, -10.611], [-5.7654, 0.0062, -10.6184], [-9.5858, 5.7604, 0.0062], [-7.6783, 5.7588, -2.137], [-9.5872, 7.6647, -2.1367], [-1.9047, 1.9137, -8.5059], [0.0088, 1.9183, -10.6407], [-1.8983, 3.819, -10.6305], [1.921, 1.9143, -8.5027], [3.8324, 1.9182, -10.6372], [1.9173, 3.8268, -10.6407], [-5.7652, 1.9167, -8.4851], [-3.838, 1.9179, -10.641], [-5.7668, 3.8228, -10.6248], [-3.8204, -3.8504, -8.485], [0.0233, -3.8401, -8.5159], [3.8169, -3.8324, -8.5006], [-3.8379, 0.0186, -8.5007], [-1.928, -1.9216, -4.2748], [0.0112, 0.0107, -8.5092], [1.9159, -1.9091, -4.2399], [3.8268, 0.0086, -8.492], [-7.6727, 0.0024, 0.0186], [-5.7614, 1.9192, -4.2399], [-3.8305, 3.8122, -8.516], [-3.8372, -0.0086, -0.0166], [-1.9241, 1.9114, -4.246], [0.0183, 3.8173, -8.5104], [0.0034, 0.0072, 0.0289], [1.9214, 1.9138, -4.2327], [3.8248, 3.8242, -8.5092], [-7.6775, 3.832, 0.0289], [-5.7491, 5.7629, -4.2747], [-3.8308, 3.8413, -0.0035], [-1.9343, 5.7694, -4.2863], [0.0062, 3.8292, 0.0354], [1.9238, 5.7592, -4.2459], [-7.6617, 7.6728, -0.0167], [-3.8387, 7.6741, -0.0289], [-0.0059, 7.6662, -0.0035]]}}}, {"form": 2, "energy, eV": {"r²SCAN": 0.21, "PBEsol": 0.16, "RPBE": 0.16}, "in r²SCAN": {"parts": ["Ta vacancy", "Al on Ta's site"], "the parts' distances from each other, from an antisite's lattice site": [5.42]}}, {"form": 3, "energy, eV": {"r²SCAN": 0.35, "PBEsol": 0.34, "RPBE": 0.33}, "in r²SCAN": {"parts": ["Ta vacancy", "Al on Ta's site"], "the parts' distances from each other, from an antisite's lattice site": [3.84]}}, {"form": 4, "energy, eV": {"r²SCAN": 1.98, "PBEsol": 1.79, "RPBE": 1.75}, "in r²SCAN": {"parts": [{"part": "Al vacancy", "site's multiplicity and symmetry": "4, -4m2"}, "Al on Ta's site", "Al on Ta's site"], "the parts' distances from each other, from an antisite's lattice site": [2.86, 2.86, 3.84]}}, {"form": 5, "energy, eV": {"r²SCAN": 2.05, "PBEsol": 1.88, "RPBE": 1.84}, "in r²SCAN": {"parts": [{"part": "Al vacancy", "site's multiplicity and symmetry": "4, -4m2"}, "Al on Ta's site", "Al on Ta's site"], "the parts' distances from each other, from an antisite's lattice site": [2.86, 2.86, 5.04]}}, {"form": 6, "energy, eV": {"r²SCAN": 2.33, "PBEsol": 2.15, "RPBE": 2.09}, "in r²SCAN": {"parts": [{"part": "Al vacancy", "site's multiplicity and symmetry": "4, -4m2"}, "Al on Ta's site", "Al on Ta's site"], "the parts' distances from each other, from an antisite's lattice site": [2.86, 4.79, 3.84]}}, {"form": 7, "energy, eV": {"r²SCAN": 2.82, "PBEsol": 2.58, "RPBE": 2.42}, "in r²SCAN": {"parts": ["Ta vacancy", "Al on Ta's site", "Al on Ta's site", {"part": "Ta on Al's site", "site's multiplicity and symmetry": "4, -4m2"}], "the parts' distances from each other, from an antisite's lattice site": [5.04, 5.04, 2.86, 3.84, 2.86, 2.86]}}, {"form": 8, "energy, eV": {"r²SCAN": 3.03, "PBEsol": 2.77, "RPBE": 2.63}, "in r²SCAN": {"parts": ["Ta vacancy", "Al on Ta's site", "Al on Ta's site", {"part": "Ta on Al's site", "site's multiplicity and symmetry": "2, 4/mmm"}], "the parts' distances from each other, from an antisite's lattice site": [3.84, 5.04, 2.71, 5.04, 2.71, 4.25]}}, {"form": 9, "energy, eV": {"r²SCAN": 3.13, "PBEsol": 3.26, "RPBE": 2.94}, "in r²SCAN": {"parts": ["Ta vacancy", "Ta vacancy", {"part": "Al interstitial", "neighbours": {"Al": "1 at 2.28, 2 at 2.39, 2 at 2.41", "Ta": "2 at 2.87, 1 at 2.88"}}], "dumbbell": "Al and Al share Al's site, 2.28 Å apart along about ⟨001⟩.", "the parts' distances from each other": [5.04, 5.43, 2.98], "other atoms far off any site, with that distance": [["Al", 1.11]]}}, {"form": 10, "energy, eV": {"r²SCAN": 3.16, "PBEsol": 2.89, "RPBE": 2.71}, "in r²SCAN": {"parts": ["Ta vacancy", "Al on Ta's site", "Al on Ta's site", {"part": "Ta on Al's site", "site's multiplicity and symmetry": "4, -4m2"}], "the parts' distances from each other, from an antisite's lattice site": [5.04, 5.04, 2.86, 3.84, 2.86, 4.79]}}, {"form": 11, "energy, eV": {"r²SCAN": 3.22, "PBEsol": 3.01, "RPBE": 2.91}, "in r²SCAN": {"parts": ["Ta vacancy", "Al on Ta's site", "Al on Ta's site", {"part": "Ta on Al's site", "site's multiplicity and symmetry": "2, 4/mmm"}], "the parts' distances from each other, from an antisite's lattice site": [5.42, 3.84, 2.71, 3.84, 2.71, 2.71]}}, {"form": 12, "energy, eV": {"r²SCAN": 3.32, "PBEsol": 3.03, "RPBE": 2.86}, "in r²SCAN": {"parts": ["Ta vacancy", "Al on Ta's site", "Al on Ta's site", {"part": "Ta on Al's site", "site's multiplicity and symmetry": "4, -4m2"}], "the parts' distances from each other, from an antisite's lattice site": [5.04, 3.84, 2.86, 5.04, 2.86, 2.86]}}, {"form": 13, "energy, eV": {"r²SCAN": 3.4, "PBEsol": 3.21, "RPBE": 3.11}, "in r²SCAN": {"parts": ["Ta vacancy", "Al on Ta's site", "Al on Ta's site", {"part": "Ta on Al's site", "site's multiplicity and symmetry": "2, 4/mmm"}], "the parts' distances from each other, from an antisite's lattice site": [3.84, 3.84, 2.71, 5.42, 2.71, 2.71]}}, {"form": 14, "energy, eV": {"r²SCAN": 4.47, "PBEsol": 4.1, "RPBE": 3.92}, "in r²SCAN": {"parts": [{"part": "Al vacancy", "site's multiplicity and symmetry": "4, -4m2"}, "Al on Ta's site", "Al on Ta's site", "Al on Ta's site", {"part": "Ta on Al's site", "site's multiplicity and symmetry": "4, -4m2"}], "the parts' distances from each other, from an antisite's lattice site": [2.86, 2.86, 2.86, 2.71, 5.04, 5.04, 2.86, 3.84, 2.86, 4.79]}}, {"form": 15, "energy, eV": {"r²SCAN": 4.57, "PBEsol": 4.21, "RPBE": 4.05}, "in r²SCAN": {"parts": [{"part": "Al vacancy", "site's multiplicity and symmetry": "4, -4m2"}, "Al on Ta's site", "Al on Ta's site", "Al on Ta's site", {"part": "Ta on Al's site", "site's multiplicity and symmetry": "4, -4m2"}], "the parts' distances from each other, from an antisite's lattice site": [4.79, 2.86, 2.86, 2.71, 5.04, 3.84, 2.86, 5.04, 2.86, 2.86], "other atoms far off any site, with that distance": [["Ta", 0.82]]}}, {"form": 16, "energy, eV": {"r²SCAN": 4.65, "PBEsol": 4.2, "RPBE": 4.0}, "in r²SCAN": {"parts": [{"part": "Al vacancy", "site's multiplicity and symmetry": "4, -4m2"}, "Al on Ta's site", "Al on Ta's site", "Al on Ta's site", {"part": "Ta on Al's site", "site's multiplicity and symmetry": "4, -4m2"}], "the parts' distances from each other, from an antisite's lattice site": [4.79, 2.86, 4.79, 3.84, 5.04, 3.84, 2.86, 5.04, 2.86, 2.86]}}, {"form": 17, "energy, eV": {"r²SCAN": 4.72, "PBEsol": 4.42, "RPBE": 4.31}, "in r²SCAN": {"parts": [{"part": "Al vacancy", "site's multiplicity and symmetry": "4, -4m2"}, "Al on Ta's site", "Al on Ta's site", "Al on Ta's site", {"part": "Ta on Al's site", "site's multiplicity and symmetry": "2, 4/mmm"}], "the parts' distances from each other, from an antisite's lattice site": [2.86, 4.79, 2.86, 2.86, 3.84, 3.84, 2.71, 5.42, 2.71, 2.71]}}, {"form": 18, "energy, eV": {"r²SCAN": 4.82, "PBEsol": 4.41, "RPBE": 4.25}, "in r²SCAN": {"parts": [{"part": "Al vacancy", "site's multiplicity and symmetry": "4, -4m2"}, "Al on Ta's site", "Al on Ta's site", "Al on Ta's site", {"part": "Ta on Al's site", "site's multiplicity and symmetry": "2, 4/mmm"}], "the parts' distances from each other, from an antisite's lattice site": [2.86, 2.86, 2.86, 2.86, 3.84, 5.04, 2.71, 5.04, 2.71, 4.25]}}], "hops, with energies likewise": [{"hop": 1, "from form": 4, "to form": 3, "moves": ["Al goes 2.58 Å along about ⟨20-1⟩, from Ta's site to Al's site"], "saddle, eV": {"r²SCAN": 2.19, "PBEsol": 1.96, "RPBE": 1.89}}, {"hop": 2, "from form": 6, "to form": 3, "moves": ["Al goes 2.85 Å along about ⟨021⟩, from Ta's site to Al's site"], "saddle, eV": {"r²SCAN": 2.72, "PBEsol": 2.47, "RPBE": 2.38}}, {"hop": 3, "from form": 5, "to form": 5, "moves": ["Al goes 2.72 Å along about ⟨110⟩, from Al's site to Al's site"], "saddle, eV": {"r²SCAN": 3.21, "PBEsol": 2.92, "RPBE": 2.84}}, {"hop": 4, "from form": 1, "to form": 9, "moves": ["Al goes 3.13 Å along about ⟨001⟩, from Ta's site to off the sites", "Al goes 1.24 Å, from Al's site to off the sites"], "saddle, eV": {"r²SCAN": 3.48, "PBEsol": 3.5, "RPBE": 3.21}}, {"hop": 5, "from form": 11, "to form": 3, "moves": ["Ta goes 2.46 Å along about ⟨110⟩, from Al's site to Ta's site", "Al goes 2.39 Å along about ⟨110⟩, from Ta's site to Al's site"], "saddle, eV": {"r²SCAN": 3.65, "PBEsol": 3.33, "RPBE": 3.19}}, {"hop": 6, "from form": 1, "to form": 9, "moves": ["Al goes 3.01 Å, from Ta's site to off the sites", "Al goes 1.02 Å along about ⟨001⟩, from Al's site to off the sites"], "saddle, eV": {"r²SCAN": 3.57, "PBEsol": 3.6, "RPBE": 3.31}}, {"hop": 7, "from form": 8, "to form": 1, "moves": ["Al goes 2.64 Å along about ⟨1-10⟩, from Ta's site to Al's site", "Ta goes 2.5 Å along about ⟨110⟩, from Al's site to Ta's site"], "saddle, eV": {"r²SCAN": 4.01, "PBEsol": 3.7, "RPBE": 3.5}}, {"hop": 8, "from form": 13, "to form": 2, "moves": ["Ta goes 2.54 Å along about ⟨1-10⟩, from Al's site to Ta's site", "Al goes 2.42 Å along about ⟨110⟩, from Ta's site to Al's site", "Al swings aside and back"], "saddle, eV": {"r²SCAN": 4.21, "PBEsol": 3.93, "RPBE": 3.77}, "note": "To within 0.15 Å, its saddle is also that of this hop in another orientation, and they share its rate in the diffusion."}, {"hop": 9, "from form": 14, "to form": 15, "moves": ["Ta goes 1.36 Å along about ⟨110⟩"], "saddle, eV": {"r²SCAN": 4.63, "PBEsol": 4.24, "RPBE": 4.08}}, {"hop": 10, "from form": 16, "to form": 12, "moves": ["Al goes 2.48 Å along about ⟨021⟩, from Al's site to Al's site", "Al goes 2.47 Å along about ⟨1-10⟩, from Ta's site to Al's site"], "saddle, eV": {"r²SCAN": 4.77, "PBEsol": 4.26, "RPBE": 4.03}, "note": "To within 0.15 Å, its saddle is also that of this hop in another orientation, and they share its rate in the diffusion."}, {"hop": 11, "from form": 17, "to form": 11, "moves": ["Al goes 2.82 Å along about ⟨021⟩, from Ta's site to Al's site"], "saddle, eV": {"r²SCAN": 4.77, "PBEsol": 4.39, "RPBE": 4.23}, "r²SCAN Vineyard prefactor from form 1, THz": 640.0}, {"hop": 12, "from form": 13, "to form": 17, "moves": ["Al goes 2.87 Å along about ⟨02-1⟩, from Al's site to Ta's site"], "saddle, eV": {"r²SCAN": 4.87, "PBEsol": 4.47, "RPBE": 4.31}, "r²SCAN Vineyard prefactor from form 1, THz": 730.0}, {"hop": 13, "from form": 7, "to form": 16, "moves": ["Al goes 2.75 Å along about ⟨02-1⟩, from Al's site to Ta's site"], "saddle, eV": {"r²SCAN": 4.96, "PBEsol": 4.44, "RPBE": 4.23}}, {"hop": 14, "from form": 8, "to form": 18, "moves": ["Al goes 2.91 Å along about ⟨201⟩, from Al's site to Ta's site"], "saddle, eV": {"r²SCAN": 5.01, "PBEsol": 4.48, "RPBE": 4.27}, "r²SCAN Vineyard prefactor from form 1, THz": 1100.0}, {"hop": 15, "from form": 10, "to form": 14, "moves": ["Al goes 2.94 Å along about ⟨021⟩, from Al's site to Ta's site"], "saddle, eV": {"r²SCAN": 5.13, "PBEsol": 4.65, "RPBE": 4.43}}, {"hop": 16, "from form": 15, "to form": 12, "moves": ["Al goes 2.94 Å along about ⟨021⟩, from Ta's site to Al's site"], "saddle, eV": {"r²SCAN": 5.3, "PBEsol": 4.81, "RPBE": 4.6}}, {"hop": 17, "from form": 12, "to form": 5, "moves": ["Ta goes 2.92 Å along about ⟨02-1⟩, from Al's site to Ta's site"], "saddle, eV": {"r²SCAN": 5.27, "PBEsol": 4.89, "RPBE": 4.69}}, {"hop": 18, "from form": 12, "to form": 15, "moves": ["Al goes 2.97 Å along about ⟨02-1⟩, from Al's site to Al's site", "Al goes 2.46 Å along about ⟨110⟩, from Al's site to Ta's site"], "saddle, eV": {"r²SCAN": 5.57, "PBEsol": 5.01, "RPBE": 4.76}}, {"hop": 19, "from form": 4, "to form": 7, "moves": ["Ta goes 3.04 Å along about ⟨021⟩, from Ta's site to Al's site"], "saddle, eV": {"r²SCAN": 5.8, "PBEsol": 5.32, "RPBE": 5.07}, "r²SCAN Vineyard prefactor from form 1, THz": 810.0}, {"hop": 20, "from form": 6, "to form": 10, "moves": ["Ta goes 2.92 Å along about ⟨20-1⟩, from Ta's site to Al's site"], "saddle, eV": {"r²SCAN": 5.85, "PBEsol": 5.41, "RPBE": 5.18}, "r²SCAN Vineyard prefactor from form 1, THz": 1200.0}], "directions": {"in the basal plane": {"the hops in one period of r²SCAN's route, each in some orientation and sense": [12, 11, 5, 1, 1, 5, 11, 12, 8, 8], "limiting hop": {"r²SCAN": 12, "PBEsol": 12, "RPBE": 14}, "migration barrier, eV": {"r²SCAN": 4.87, "PBEsol": 4.47, "RPBE": 4.27, "spread": "0.59 eV, or 13% of their mean size"}, "form 1 isn't on this route, whose barrier from its own lowest form is, in eV": {"r²SCAN": 4.66, "PBEsol": 4.31, "RPBE": 4.16}, "activation energy, with its formation, eV": {"r²SCAN": 8.63, "PBEsol": 7.86, "RPBE": 7.46, "spread": "1.16 eV, or 15% of their mean size"}, "r²SCAN migration volume": 7.2, "r²SCAN barrier in the fixed cell, with the structures' own k-points and smearing, eV": {"our DFT code": 4.89, "VASP's single points on our DFT code's structures": 4.88}, "rates": {"r²SCAN unstable mode, i THz": 3.0, "r²SCAN Vineyard prefactor from form 1, in the fixed cell, THz": 730.0, "prefactor with thermal expansion, as used, THz": 6200.0, "prefactor in a method with another limiting hop or lowest form, from r²SCAN's vibrations of those, with thermal expansion, as used, THz": {"RPBE": 31000.0}, "log10 of the passages over one such saddle each way, per second, over the number of defects in the lowest form": {"100 °C": {"r²SCAN": -49.9, "PBEsol": -44.6, "RPBE": -41.2, "spread": 8.7}, "300 °C": {"r²SCAN": -27.0, "PBEsol": -23.5, "RPBE": -21.1, "spread": 5.9}, "400 °C": {"r²SCAN": -20.6, "PBEsol": -17.7, "RPBE": -15.5, "spread": 5.1}}}, "log10 of the defect's own diffusion coefficient at 300 °C, in cm²/s": {"r²SCAN": -42.5, "PBEsol": -38.7, "RPBE": -37.0}, "limiting saddle, in r²SCAN": {"moving atoms": [{"element": "Al", "off the straight line": 0.1, "neighbours": {"Al": "1 at 2.53, 1 at 2.57, 1 at 2.61, 1 at 2.75, 1 at 2.94, 1 at 3.01", "Ta": "1 at 2.58"}}], "structure": {"elements, in order": "Al82Ta25", "positions": [[-3.8363, 7.7397, -4.3975], [-1.8925, 7.7256, -6.4312], [-3.8549, -0.8015, -7.7414], [0.0078, 7.6408, -4.2538], [1.9189, 7.588, -6.3555], [0.0689, -1.9796, -6.3471], [-7.6911, 7.6493, -4.2503], [-5.764, 7.7544, -6.4029], [-7.7477, -1.9531, -6.3856], [-5.7621, 9.5908, -0.0336], [-3.8322, 9.5856, -2.1805], [-5.7481, -0.0164, -2.142], [-3.855, -0.0826, -4.4518], [-1.7838, -0.0238, -6.3496], [-3.8738, 1.876, -6.377], [-1.9028, 9.5885, -0.0297], [0.0083, 9.5854, -2.1282], [-1.9174, -0.0121, -2.1421], [0.0306, 0.0084, -4.2536], [1.9331, 0.0322, -6.3245], [0.019, 1.9764, -6.3203], [-9.5936, 9.5784, 0.0309], [-7.6824, 9.581, -2.121], [-9.5912, 0.0081, -2.0907], [-7.6987, -0.0003, -4.2088], [-5.885, -0.0574, -6.3484], [-7.6651, 1.9349, -6.3711], [-1.9631, 5.7315, -8.4854], [-0.0021, 5.698, -10.6418], [-1.863, -3.8493, -10.5606], [-5.7432, 1.8917, -0.0014], [-3.8409, 1.8832, -2.1493], [-5.7397, 3.8349, -2.1255], [-3.8383, 3.8152, -4.2819], [-1.9433, 3.7983, -6.3927], [-3.8398, 5.7522, -6.4078], [1.923, 5.6563, -8.4967], [3.8513, 5.7295, -10.6276], [1.9246, -3.9164, -10.6544], [-1.9271, 1.9101, 0.0024], [0.0057, 1.9183, -2.0979], [-1.9335, 3.8306, -2.1291], [-0.0245, 3.8316, -4.229], [1.9355, 3.8442, -6.3454], [-0.0286, 5.7112, -6.3613], [-5.7115, 5.8006, -8.4823], [-3.8387, 5.7376, -10.5841], [-5.7864, -3.8109, -10.5799], [-9.5825, 1.9394, 0.098], [-7.6731, 1.9204, -2.0927], [-9.5852, 3.8345, -2.0799], [-7.653, 3.8315, -4.2309], [-5.7515, 3.8176, -6.3892], [-7.6375, 5.7415, -6.3738], [0.1321, 0.2586, -8.5251], [0.1053, -1.959, -10.6863], [-1.855, 0.0722, -10.6568], [-5.7298, 5.7715, 0.0124], [-3.8352, 5.7698, -2.1578], [-5.7421, 7.6759, -2.1559], [1.8082, -1.9255, -8.5058], [3.7557, -1.9364, -10.6236], [1.9379, 0.0448, -10.6855], [-1.924, 5.7527, -0.0071], [-0.0053, 5.743, -2.1135], [-1.923, 7.6779, -2.1543], [-5.9689, -1.9418, -8.5241], [-3.8234, -1.8052, -10.5058], [-5.829, -0.0059, -10.6112], [-9.6039, 5.7547, 0.0901], [-7.6664, 5.7467, -2.1107], [-9.5971, 7.6531, -2.1109], [-2.0626, 1.754, -8.5009], [0.0317, 1.9908, -10.6974], [-1.9331, 3.8059, -10.6041], [1.9774, 2.0094, -8.4984], [3.8393, 1.9405, -10.6368], [1.9428, 3.8397, -10.66], [-5.6971, 1.7832, -8.4951], [-3.8762, 1.9182, -10.6411], [-5.7598, 3.8278, -10.6077], [-3.7642, -3.4702, -8.4125], [3.7382, -3.8871, -8.5067], [-5.8148, -1.9304, -4.2523], [-1.6042, -1.7378, -8.5974], [-1.8647, -1.9159, -4.2824], [0.0717, -3.9854, -8.5092], [1.9064, -1.9256, -4.2463], [3.7102, 0.0155, -8.5095], [-7.6866, 0.0094, 0.0354], [-5.7605, 1.8938, -4.2409], [-3.8496, 3.7834, -8.4965], [-3.8284, -0.0265, -0.0369], [-1.9261, 1.8766, -4.276], [-0.0294, 3.7594, -8.5006], [0.014, 0.0167, 0.0271], [1.9218, 1.9368, -4.206], [3.8713, 3.8254, -8.5003], [-7.655, 3.8458, 0.0905], [-5.7385, 5.7625, -4.264], [-3.8453, 3.8334, -0.0118], [-1.9416, 5.761, -4.2734], [-0.0049, 3.8322, 0.0519], [1.9168, 5.719, -4.2087], [-7.6714, 7.6553, 0.0161], [-3.8246, 7.688, -0.0396], [-0.0107, 7.665, -0.0096]]}}}, "along c": {"the hops in one period of r²SCAN's route, each in some orientation and sense": [19, 13, 10, 17, 3, 17, 10, 13, 19, 1, 1], "limiting hop": {"r²SCAN": 19, "PBEsol": 19, "RPBE": 19}, "migration barrier, eV": {"r²SCAN": 5.8, "PBEsol": 5.32, "RPBE": 5.07, "spread": "0.73 eV, or 13% of their mean size"}, "form 1 isn't on this route, whose barrier from its own lowest form is, in eV": {"r²SCAN": 5.45, "PBEsol": 4.98, "RPBE": 4.74}, "activation energy, with its formation, eV": {"r²SCAN": 9.56, "PBEsol": 8.71, "RPBE": 8.26, "spread": "1.29 eV, or 15% of their mean size"}, "r²SCAN migration volume": 8.7, "r²SCAN barrier in the fixed cell, with the structures' own k-points and smearing, eV": {"our DFT code": 5.76, "VASP's single points on our DFT code's structures": 5.74}, "rates": {"r²SCAN unstable mode, i THz": 3.0, "r²SCAN Vineyard prefactor from form 1, in the fixed cell, THz": 810.0, "prefactor with thermal expansion, as used, THz": 11000.0, "log10 of the passages over one such saddle each way, per second, over the number of defects in the lowest form": {"100 °C": {"r²SCAN": -62.3, "PBEsol": -55.8, "RPBE": -52.5, "spread": 9.8}, "300 °C": {"r²SCAN": -34.9, "PBEsol": -30.8, "RPBE": -28.6, "spread": 6.3}, "400 °C": {"r²SCAN": -27.4, "PBEsol": -23.8, "RPBE": -21.9, "spread": 5.5}}}, "log10 of the defect's own diffusion coefficient at 300 °C, in cm²/s": {"r²SCAN": -50.1, "PBEsol": -46.0, "RPBE": -43.8}, "limiting saddle, in r²SCAN": {"moving atoms": [{"element": "Ta", "off the straight line": 0.03, "neighbours": {"Al": "2 at 2.57, 2 at 2.59, 1 at 2.98, 1 at 3.20", "Ta": "1 at 3.16"}, "Bader charge": -1.23, "Bader volume": 27.3}], "structure": {"elements, in order": "Al82Ta25", "positions": [[-3.9469, 7.5744, -4.2209], [-0.4345, 7.7204, -8.2088], [-3.9999, -1.7796, -6.4746], [0.1116, 7.5743, -4.2205], [1.9422, 7.6475, -6.4209], [0.1648, -1.7794, -6.4748], [-7.6705, 7.6586, -4.2987], [-5.7775, 7.6475, -6.421], [-7.6705, -1.9101, -6.4412], [-5.7502, 9.5874, -0.0088], [-3.8654, 9.5803, -2.1586], [-5.7497, 0.0152, -2.1301], [-3.7227, -0.0942, -4.2597], [-1.9176, -0.0143, -6.3343], [-3.846, 1.9013, -6.3493], [-1.9176, 9.5949, -0.0999], [0.0301, 9.5803, -2.1586], [-1.9176, 0.0484, -2.1216], [-0.1126, -0.0942, -4.2598], [1.9765, 0.0606, -6.3915], [0.0107, 1.9013, -6.3493], [-9.5908, 9.5874, -0.0087], [-7.6705, 9.5911, -2.1324], [-9.5914, 0.0152, -2.1301], [-7.6706, 0.0009, -4.246], [-5.8117, 0.0606, -6.3914], [-7.6705, 1.9586, -6.3792], [-1.9176, 5.6104, -8.5221], [0.005, 5.6978, -10.6158], [-1.9176, -3.821, -10.5566], [-5.7508, 1.9139, 0.0687], [-3.8508, 1.9215, -2.126], [-5.7641, 3.814, -2.1118], [-3.8511, 3.816, -4.2614], [-1.9176, 3.8012, -6.376], [-3.7629, 5.7643, -6.3517], [1.8427, 5.8146, -8.5076], [3.8353, 5.7358, -10.628], [1.9361, -3.8403, -10.6187], [-1.9176, 1.9212, 0.0177], [0.0156, 1.9215, -2.126], [-1.9177, 3.8202, -2.1172], [0.0159, 3.816, -4.2615], [1.9046, 3.847, -6.3981], [-0.0724, 5.7644, -6.3517], [-5.678, 5.8145, -8.5077], [-3.8403, 5.6978, -10.6158], [-5.7713, -3.8403, -10.6187], [-9.5903, 1.9139, 0.0687], [-7.6705, 1.9048, -2.102], [-9.5769, 3.814, -2.1118], [-7.6705, 3.8019, -4.2545], [-5.7399, 3.847, -6.3981], [-7.6705, 5.7236, -6.4257], [-1.9176, -1.7032, -8.3437], [-0.0116, -1.8641, -10.5859], [-1.9176, 0.0433, -10.6163], [-5.7501, 5.7576, 0.0096], [-3.8516, 5.7199, -2.1374], [-5.7766, 7.6526, -2.1408], [1.8841, -1.9642, -8.5498], [3.8353, -1.9048, -10.6348], [1.9432, 0.0118, -10.6557], [-1.9176, 5.7419, -0.0295], [0.0164, 5.7198, -2.1373], [-1.9176, 7.6534, -2.2089], [-5.7193, -1.9642, -8.5498], [-3.8236, -1.8642, -10.5859], [-5.7785, 0.0118, -10.6556], [-9.5909, 5.7576, 0.0096], [-7.6705, 5.7344, -2.1274], [-9.5644, 7.6526, -2.1407], [-1.9176, 1.9158, -8.4779], [0.0226, 1.9276, -10.6683], [-1.9176, 3.7927, -10.6326], [1.9638, 1.9416, -8.5288], [3.8353, 1.9319, -10.6763], [1.9394, 3.8327, -10.6535], [-5.7991, 1.9416, -8.5287], [-3.8579, 1.9276, -10.6683], [-5.7746, 3.8327, -10.6534], [-3.4007, -3.7855, -8.2087], [3.8353, -3.8484, -8.5366], [-5.7565, -1.917, -4.2785], [-3.9021, 0.0895, -8.5383], [-1.9175, -2.8299, -5.3462], [0.0668, 0.0895, -8.5383], [1.9212, -1.9171, -4.2785], [3.8353, 0.0087, -8.533], [-7.6705, 0.0106, 0.0558], [-5.7528, 1.9033, -4.233], [-3.8607, 3.7857, -8.5161], [-3.8385, -0.0044, -0.0147], [-1.9177, 1.9287, -4.225], [0.0254, 3.7857, -8.5161], [0.0033, -0.0044, -0.0147], [1.9176, 1.9033, -4.233], [3.8353, 3.8508, -8.5341], [-7.6705, 3.8267, 0.0729], [-5.788, 5.7136, -4.2771], [-3.8519, 3.8328, 0.0154], [-1.9176, 5.7137, -4.2514], [0.0166, 3.8328, 0.0154], [1.9527, 5.7136, -4.2771], [-7.6705, 7.6697, -0.0257], [-3.8185, 7.6786, -0.0765], [-0.0167, 7.6786, -0.0765]]}}}}, "for reference, copper's vacancy, calculated alike": {"migration barrier, eV": {"r²SCAN": 0.81, "PBEsol": 0.82, "RPBE": 0.69}, "activation energy, with its formation, eV": {"r²SCAN": 1.96, "PBEsol": 2.07, "RPBE": 1.68}}, "run_times": ["r²SCAN relaxation of the crystal, and its stresses in each functional, in our DFT code (4 atoms): 84 s on 16 vCPUs (AMD EPYC).", "r²SCAN relaxation in our DFT code, 13 runs (107 to 108 atoms): 21 to 112 s each on 16 vCPUs (AMD EPYC).", "r²SCAN single point, with a search for lower electronic states, in our DFT code (108 atoms): 324 s on 16 vCPUs (AMD EPYC).", "PBEsol single point, with a search for lower electronic states, in our DFT code (108 atoms): 162 s on 16 vCPUs (AMD EPYC).", "RPBE single point, with a search for lower electronic states, in our DFT code (108 atoms): 166 s on 16 vCPUs (AMD EPYC).", "r²SCAN vibrations in our DFT code, 6 runs (107 to 108 atoms): 13 to 526 s each on one H200.", "search for forms and paths on a learned potential (107 atoms): 2,373 s on 16 vCPUs (AMD EPYC).", "r²SCAN single points on proposed structures in our DFT code, 10 runs (107 atoms): 39 to 317 s each on 16 vCPUs (AMD EPYC, Intel Xeon).", "r²SCAN climbing-image elastic band in our DFT code, 23 runs (107 atoms): 17 to 39 s each on one H200.", "r²SCAN relaxation in our DFT code, 8 runs (107 atoms): 8 to 12 s each on one H200.", "r²SCAN single point, with a search for lower electronic states, in our DFT code, 38 runs (107 atoms): 16 to 26 s each on one H200.", "PBEsol single point, with a search for lower electronic states, in our DFT code, 38 runs (107 atoms): 12 to 21 s each on one H200.", "RPBE single point, with a search for lower electronic states, in our DFT code, 38 runs (107 atoms): 12 to 28 s each on one H200."]}